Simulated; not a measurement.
{"formula": "FrSeF6", "space_group": "R-3m", "property": "orbital make-up of the electronic states", "method": {"name": "r²SCAN, with Löwdin's projections of the states", "program": "our DFT code", "known_error": "In our tests on 61 crystals, our DFT code and VASP agreed within 0.05 eV on a centre and 1 point on a share nine times in ten, but another choice of orbitals often changes a share by 10 to 60% of itself, and typically moves a centre by 0.1 eV, or by 0.3 for an early metal's d and 0.7 for a metal's p."}, "notes": ["Our DFT code projects the states on free atoms' orbitals, made orthogonal by Löwdin's method, and our own script averages over energy, so counts and shares are approximate.", "A shell's centre is the mean energy of the middle 80% of its filled states, over all its element's atoms, and its marks are the means around their 10% and 90% points. Its count includes its share of the bonds, so a formally empty shell has one too.", "What a shell has below the lowest energy that is counted, as in the 2s bands of N, O and F, is left out, so its count can be short.", "Energies are from the valence-band top, and states are counted down to −12 eV. A shell may have gaps between its marks, so its centre is a mean and needn't be a level. Weight in a distant band can pull a mark far out, and the centre too.", "The shares of the highest filled and the lowest empty state are means over any states that are degenerate with them. Those within 0.3 eV can differ, since a flatter band nearby can outweigh that state.", "The rest of the states lies in shells that aren't named, such as most elements' outer s, or in no orbital, as between the atoms. Most metals' empty p shells aren't projected on, so their neighbours' counts and shares take in part of that weight.", "These states are calculated without spin–orbit coupling, which would split Se 4p.", "The remaining notes are on the crystal's structure and ground state.", "Nearly all the compounds of Fr from which the hull is built are copies of like elements' compounds, so a missing competing phase is likelier than usual.", "r²SCAN can choose the wrong magnetic order, or give one to a crystal that really has none."], "caution": "The crystal's structure or ground state is in some doubt; see the notes after the results.", "values": {"filled_shells": {"Se 4p": {"electrons_per_atom": 1.4, "centre_eV": -7.83, "lower_mark_eV": -8.1, "upper_mark_eV": -7.4}, "F 2p": {"electrons_per_atom": 5.4, "centre_eV": -4.36, "lower_mark_eV": -7.1, "upper_mark_eV": -3.2}}, "shares_within_0.3_eV_of_the_valence_band_top_percent": {"F 2p": 66, "the rest": 34}, "shares_within_0.3_eV_of_the_conduction_band_bottom_percent": {"F 2p": 65, "the rest": 35}, "shares_of_the_highest_filled_state_percent": {"F 2p": 66, "the rest": 34}, "shares_of_the_lowest_empty_state_percent": {"F 2p": 63, "the rest": 37}}, "structure": {"cell": {"a": 8.087, "c": 8.166}, "sites": [["Fr", "3a", 0, 0, 0], ["Se", "3b", 0, 0, 0.5], ["F", "18h", 0.106, 0.894, 0.6308]], "relaxed_in": "r²SCAN", "starting_structure": "a guess, made by putting other elements into another crystal's structure, with its cell estimated from like compounds, by learned potentials and a fit to DFT's volumes"}, "ground_state": {"method": "r²SCAN", "program": "our DFT code", "energy_above_hull_meV_per_atom": 29, "magnetic_order": "antiferromagnetic", "kind_of_order_is_decided_in_this_method": false}, "notes_on_the_results": {"notes": ["The remaining notes are on the crystal's structure and ground state.", "The magnetic order is undecided, since the lowest states are too close to rank with confidence.", "The gap depends on the order: in r²SCAN and on the same k-points, another state, with a net moment of 1.0 μB per formula unit, has a gap that is 0.26 eV narrower.", "Where a spin is spread over several atoms, as here, the gap in r²SCAN was typically about half of HSE06's in our tests."]}, "run_times": {"this_property": ["Our DFT code, r²SCAN single point with density of states (16 atoms, 108 k-points, 726-point k-mesh for the density of states, spin-polarised): 74 s on 16 vCPUs (Intel Xeon)."]}}